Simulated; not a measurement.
{"material": "Fddd Sc₂S₃(001) on P4₂/mnm GeO₂(100)", "family": "junctions of semiconductors and insulators", "design": {"substrate": "GeO2", "film": "Sc2S3", "fit": 1}, "method": "One abrupt interface between two stoichiometric slabs in vacuum, at 0 K, with the film strained to the substrate. Indices are on the axes of each space group's standard setting. Each crystal was relaxed beforehand in r²SCAN+rVV10 in VASP. The learned potential PET-MAD ranked its faces and endings, and with D3 chose the arrangement, and but for magnetic metals and some other magnets set the film's thinning and inner displacements and each slab's far face, which DFT holds as they are. r²SCAN+rVV10 in our DFT code (PAW, 480 eV, dipole correction) relaxed up to 6 Å on each side of the interface, and the same atoms of each slab alone, for up to three pairs of endings. The values are those of the pair with the highest work of separation less the cost of its two cuts, which is the potential's less what the bare slabs gain in DFT. Band edges are those of the unstrained bulk crystals in HSE06, plus any spin–orbit shift from r²SCAN in VASP, lined up by the atoms' potentials in each slab's middle, and followed to the interface along any field there.", "check_against_measurements": {"summary": "The valence offsets were compared with published measurements on 103 pairs, whatever face was measured, and the conduction offsets on 40, many of them derived from measured gaps. They were 0.91 and 0.93 eV off (root mean square). Half of the valence offsets were within 0.38 eV, but 19 missed by over 1 eV, and the worst by 3.9 eV. Sorted afterwards, those with a face that is said to be made neutral by a partly filled plane, or with a warning of a field, did no better than predicting no change, and those with a gap of over 6 eV were about 1.2 eV off. The work and the dipole are unchecked. About a fifth of the library was added after this comparison: most of its magnets, ordered alloys and semimetals, every crystal of over 24 atoms, and those with Pr, Nd or a noble gas.", "properties": {"valence offset": {"bar": "missed, with a mean error in a change of 0.92 eV, against a bar of 0.35 and 1.76 for predicting no change", "least_change_taken_as_resolved": "0.95 eV"}, "conduction offset": {"bar": "missed, with a mean error in a change of 0.70 eV, against a bar of 0.35 and 1.42 for predicting no change", "least_change_taken_as_resolved": "0.95 eV"}}}, "known_limit": "Our DFT code often warns that a k-mesh, which is shifted off Γ, lacks the crystal's symmetry. For 107 bulk crystals with that warning, the HSE06 gaps were within 0.1 eV of VASP's. Its effect on the slabs is untested.", "warnings": ["Nothing tests how far the two crystals would react in time, or whether this interface could be grown. Other faces, endings or oxygen contents can give very different values."], "substrate": {"formula": "GeO2", "space_group": "P4_2/mnm", "lattice_lengths_A": [4.4, 4.4, 2.875], "face": "(100)", "cells_in_the_ending": 1, "outer_planes_before_relaxing": "O, Ge at 0.9 Å, O at 1.7 Å, O at 2.2 Å", "on_the_relaxed_bare_face": "each element's outermost atom lies at a depth of 0.0 Å for O and 1.0 Å for Ge", "hse06_gap_eV": 3.75, "r2scan_rvv10_gap_without_spin_orbit_coupling_eV": 2.51, "spin_orbit_coupling_included": true, "bare_ionisation_energy_eV": 9.58, "bare_electron_affinity_eV": 5.83}, "film": {"formula": "Sc2S3", "space_group": "Fddd", "lattice_lengths_A": [7.385, 10.382, 22.053], "face": "(001)", "cells_in_the_ending": 1, "outer_planes_before_relaxing": "ScS₂, Sc₂S₂ at 1.8 Å", "on_the_relaxed_bare_face": "each element's outermost atom lies at a depth of 0.0 Å for S and 0.3 Å for Sc", "note": "The lattice lengths are the unstrained crystal's, and the bare levels the strained film's.", "hse06_gap_eV": 1.93, "r2scan_rvv10_gap_without_spin_orbit_coupling_eV": 1.31, "spin_orbit_coupling_included": false, "bare_ionisation_energy_eV": 6.01, "bare_electron_affinity_eV": 4.08}, "fit": "2 cells of Sc₂S₃(001) on 6 of GeO₂(100), with [100] along [01-2], in 75.9 Å² and 224 atoms; the film is strained by +3.6% and −4.5% in the plane and +0.7% along its normal", "values": {"valence_offset_eV": 2.89, "conduction_offset_eV": 1.07, "work_of_separation_J_per_m2": 0.46, "shortest_distance_across_A": 2.17, "interface_dipole_eV": -0.68, "alignment": "staggered (type II), with the lower conduction edge in GeO₂ and the higher valence edge in Sc₂S₃"}, "standard_errors": {}, "definitions": {"valence_offset_eV": "The film's valence edge less the substrate's.", "conduction_offset_eV": "The film's conduction edge less the substrate's.", "work_of_separation_J_per_m2": "The energy to part the interface into two relaxed slabs, with the film still strained.", "shortest_distance_across_A": "The shortest distance between an atom of the substrate and one of the film.", "interface_dipole_eV": "How far joining raises the film's levels against the substrate's, from where a common vacuum level puts them."}, "search": ["the learned potential PET-MAD, with D3's dispersion, relaxed 32 placings, and has a work of separation of 0.54 J/m² for this one", "GeO₂ ends, before relaxing and in one cell of its face, in O, Ge at 0.9 Å, O at 1.7 Å, O at 2.2 Å", "Sc₂S₃ ends, before relaxing and in one cell of its face, in ScS₂, Sc₂S₂ at 1.8 Å"], "other_endings": [], "bonding": "shortest distance across 2.17 Å (Sc–O, the film's atom first); contacts within 1.17 times their covalent radii and 0.7 Å of both atoms' shortest: Sc–O 2.6 per nm² at 2.17–2.19 Å, S–Ge 1.3 per nm² at 2.52 Å", "structure": {"cell_A": [[5.751, 4.4, 0.0], [-5.751, 8.799, 0.0], [0.0, 0.0, 53.76]], "symbols": "O Ge O O Ge O O Ge O O Ge O O Ge O O Ge O O Ge O O Ge O O Ge O O Ge O O Ge O O Ge O O Ge O O Ge O O Ge O O Ge O O Ge O O Ge O O Ge O O Ge O O Ge O O Ge O O Ge O O Ge O O Ge O O Ge O O Ge O O Ge O O Ge O O Ge O O Ge O O Ge O O Ge O O Ge O O Ge O O Ge O O Ge O O Ge O O Ge O O Ge O O Ge O O Ge O O Ge O O Ge O O Ge O O Ge O O Ge O O Ge O Sc S S Sc S S Sc S S Sc Sc S S Sc S S Sc S S Sc Sc S S Sc S S Sc S S Sc Sc S S Sc S S Sc S S Sc Sc S S Sc S S Sc S S Sc Sc S S Sc S S Sc S S Sc Sc S S Sc S S Sc S S Sc Sc S S Sc S S Sc S S Sc", "substrate_atoms": 144, "positions_from_the_learned_potential_A": [[-2.88, 6.0, 6.95], [-1.44, 6.52, 7.93], [-2.88, 7.6, 8.7], [-1.44, 5.32, 9.31], [-2.88, 4.4, 10.12], [-1.44, 7.94, 10.97], [-2.88, 5.74, 11.48], [-1.44, 6.6, 12.33], [-2.88, 7.46, 13.18], [-1.44, 5.26, 13.67], [2.88, 8.8, 14.53], [-1.44, 7.94, 15.38], [-2.88, 5.74, 15.87], [-1.44, 6.6, 16.73], [-2.88, 7.46, 17.58], [-1.44, 5.26, 18.07], [2.88, 8.8, 18.93], [-1.44, 7.95, 19.79], [-2.88, 5.74, 20.31], [-1.44, 6.61, 21.1], [-2.88, 7.53, 21.95], [-1.45, 5.43, 22.57], [2.87, 8.71, 23.35], [-1.45, 8.21, 24.31], [-2.88, 10.4, 6.95], [-1.44, 10.92, 7.93], [2.88, 3.2, 8.7], [-1.44, 9.72, 9.31], [-2.88, 8.8, 10.12], [4.31, 3.54, 10.97], [-2.88, 10.14, 11.48], [-1.44, 11.0, 12.33], [2.88, 3.06, 13.18], [-1.44, 9.65, 13.67], [-2.88, 8.8, 14.53], [4.31, 3.54, 15.38], [-2.88, 10.14, 15.87], [-1.44, 11.0, 16.73], [2.88, 3.06, 17.58], [-1.44, 9.65, 18.07], [-2.88, 8.8, 18.93], [4.31, 3.55, 19.81], [-2.89, 10.14, 20.34], [-1.44, 11.01, 21.14], [2.85, 3.1, 22.02], [-1.43, 9.8, 22.56], [-2.85, 8.72, 23.31], [4.3, 3.77, 24.28], [-0.0, 1.6, 6.95], [1.44, 2.12, 7.93], [0.0, 3.2, 8.7], [-4.31, 9.72, 9.31], [0.0, 0.0, 10.12], [1.44, 3.54, 10.97], [-0.0, 1.34, 11.48], [1.44, 2.2, 12.33], [-0.0, 3.06, 13.18], [-4.31, 9.65, 13.67], [0.0, 0.0, 14.53], [1.44, 3.54, 15.38], [0.0, 1.34, 15.87], [1.44, 2.2, 16.73], [-0.0, 3.06, 17.58], [-4.31, 9.65, 18.07], [0.0, 0.0, 18.93], [1.44, 3.55, 19.81], [0.01, 1.33, 20.34], [1.44, 2.22, 21.14], [0.03, 3.11, 22.01], [-4.31, 9.79, 22.68], [0.0, 13.11, 23.36], [1.41, 4.11, 24.44], [-0.0, 6.0, 6.95], [1.44, 6.52, 7.93], [0.0, 7.6, 8.7], [1.44, 5.32, 9.31], [0.0, 4.4, 10.12], [1.44, 7.94, 10.97], [-0.0, 5.74, 11.48], [1.44, 6.6, 12.33], [0.0, 7.46, 13.18], [1.44, 5.26, 13.67], [0.0, 4.4, 14.53], [1.44, 7.94, 15.38], [-0.0, 5.74, 15.87], [1.44, 6.6, 16.73], [0.0, 7.46, 17.58], [1.44, 5.26, 18.07], [0.0, 4.4, 18.93], [1.44, 7.95, 19.79], [-0.0, 5.74, 20.29], [1.44, 6.62, 21.09], [-0.0, 7.51, 21.94], [1.44, 5.38, 22.5], [-0.03, 4.41, 23.28], [1.43, 8.08, 24.23], [-0.0, 10.4, 6.95], [1.44, 10.92, 7.93], [0.0, 12.0, 8.7], [1.44, 9.72, 9.31], [0.0, 8.8, 10.12], [-4.31, 7.94, 10.97], [-0.0, 10.14, 11.48], [1.44, 11.0, 12.33], [-0.0, 11.85, 13.18], [1.44, 9.65, 13.67], [0.0, 8.8, 14.53], [-4.31, 7.94, 15.38], [-0.0, 10.14, 15.87], [1.44, 11.0, 16.73], [-0.0, 11.85, 17.58], [1.44, 9.65, 18.07], [0.0, 8.8, 18.93], [-4.32, 7.95, 19.8], [0.0, 10.14, 20.31], [-4.31, 6.6, 21.13], [0.01, 11.93, 21.97], [1.44, 9.82, 22.61], [0.0, 8.7, 23.31], [-4.28, 8.06, 24.34], [2.87, 6.0, 6.95], [4.31, 6.52, 7.93], [2.88, 7.6, 8.7], [4.31, 5.32, 9.31], [2.88, 4.4, 10.12], [-1.44, 3.54, 10.97], [2.88, 5.74, 11.48], [4.31, 6.6, 12.33], [2.88, 7.46, 13.18], [4.31, 5.26, 13.67], [2.88, 4.4, 14.53], [-1.44, 3.54, 15.38], [2.88, 5.74, 15.87], [4.31, 6.6, 16.73], [2.88, 7.46, 17.58], [4.31, 5.26, 18.07], [2.88, 4.4, 18.93], [-1.43, 3.55, 19.8], [2.89, 5.75, 20.29], [-1.44, 2.22, 21.13], [2.88, 7.53, 21.95], [4.31, 5.43, 22.58], [2.89, 4.39, 23.3], [-1.4, 3.78, 24.28], [1.4, 8.23, 46.53], [0.08, 10.27, 46.8], [2.72, 6.19, 46.81], [-1.48, 9.33, 45.03], [-0.07, 7.14, 44.93], [-2.88, 4.93, 44.93], [-4.35, 7.13, 45.03], [2.81, 6.13, 43.17], [-0.01, 10.34, 43.17], [1.4, 8.23, 43.09], [-1.47, 9.34, 41.26], [-2.9, 4.85, 41.24], [-0.05, 7.22, 41.24], [-1.47, 6.03, 39.48], [-0.04, 10.39, 39.42], [2.85, 6.08, 39.42], [1.4, 8.23, 39.4], [-0.1, 7.16, 37.64], [-2.85, 4.91, 37.64], [-1.47, 9.34, 37.56], [-1.47, 6.04, 35.75], [2.9, 6.01, 35.67], [-0.1, 10.46, 35.67], [1.4, 4.93, 33.91], [-2.9, 4.98, 33.89], [-0.04, 7.09, 33.89], [-1.47, 2.73, 33.83], [-0.05, 10.52, 32.07], [2.85, 5.95, 32.07], [-1.47, 6.03, 32.05], [1.4, 4.95, 30.15], [-0.01, 7.05, 30.17], [-2.94, 5.01, 30.16], [1.39, 8.23, 28.24], [2.82, 5.95, 28.3], [0.01, 10.52, 28.26], [-1.48, 6.03, 28.29], [-3.06, 5.2, 26.54], [0.11, 6.86, 26.59], [-4.31, 7.37, 26.53], [1.4, 1.63, 46.53], [0.08, 3.67, 46.8], [-3.03, 8.39, 46.81], [-1.48, 2.73, 45.03], [-0.07, 0.54, 44.93], [2.87, 2.73, 44.93], [1.4, 4.93, 45.03], [-2.94, 8.33, 43.17], [-0.01, 3.74, 43.17], [1.4, 1.63, 43.09], [-1.47, 2.74, 41.26], [2.85, 2.65, 41.24], [-0.05, 0.62, 41.24], [4.28, 3.83, 39.48], [-0.04, 3.79, 39.42], [-2.9, 8.28, 39.42], [1.4, 1.63, 39.4], [-0.1, 0.56, 37.64], [2.9, 2.71, 37.64], [-1.47, 2.74, 37.56], [4.28, 3.84, 35.75], [-2.85, 8.21, 35.67], [-0.1, 3.86, 35.67], [-4.35, 7.13, 33.91], [2.85, 2.78, 33.89], [-0.04, 0.49, 33.89], [-1.47, 9.33, 33.83], [-0.05, 3.92, 32.07], [-2.9, 8.15, 32.07], [4.28, 3.83, 32.05], [-4.35, 7.11, 30.13], [0.01, 0.42, 30.25], [2.8, 2.84, 30.25], [1.41, 1.63, 28.43], [-2.87, 8.25, 28.36], [-0.08, 3.81, 28.39], [4.28, 3.83, 28.37], [2.83, 2.69, 26.72], [-0.02, 0.58, 26.7], [1.38, 4.71, 26.62]], "relaxed_positions_A": [[-2.88, 6.0, 6.95], [-1.44, 6.52, 7.93], [-2.88, 7.6, 8.7], [-1.44, 5.32, 9.31], [-2.88, 4.4, 10.12], [-1.44, 7.94, 10.97], [-2.88, 5.74, 11.48], [-1.44, 6.6, 12.33], [-2.88, 7.46, 13.18], [-1.44, 5.26, 13.67], [2.88, 8.8, 14.53], [-1.44, 7.94, 15.38], [-2.88, 5.74, 15.87], [-1.44, 6.6, 16.73], [-2.88, 7.46, 17.58], [-1.44, 5.26, 18.07], [2.88, 8.8, 18.93], [-1.45, 7.93, 19.76], [-2.88, 5.71, 20.31], [-1.43, 6.57, 21.12], [-2.87, 7.51, 21.93], [-1.42, 5.43, 22.63], [2.88, 8.71, 23.63], [-1.44, 8.24, 24.28], [-2.88, 10.4, 6.95], [-1.44, 10.92, 7.93], [2.88, 3.2, 8.7], [-1.44, 9.72, 9.31], [-2.88, 8.8, 10.12], [4.31, 3.54, 10.97], [-2.88, 10.14, 11.48], [-1.44, 11.0, 12.33], [2.88, 3.06, 13.18], [-1.44, 9.65, 13.67], [-2.88, 8.8, 14.53], [4.31, 3.54, 15.38], [-2.88, 10.14, 15.87], [-1.44, 11.0, 16.73], [2.88, 3.06, 17.58], [-1.44, 9.65, 18.07], [-2.88, 8.8, 18.93], [4.31, 3.53, 19.77], [-2.89, 10.13, 20.29], [-1.43, 11.0, 21.12], [2.85, 3.09, 21.94], [-1.43, 9.78, 22.5], [-2.84, 8.74, 23.27], [4.29, 3.69, 24.17], [-0.0, 1.6, 6.95], [1.44, 2.12, 7.93], [0.0, 3.2, 8.7], [-4.31, 9.72, 9.31], [0.0, 0.0, 10.12], [1.44, 3.54, 10.97], [-0.0, 1.34, 11.48], [1.44, 2.2, 12.33], [0.0, 3.06, 13.18], [-4.31, 9.65, 13.67], [0.0, 0.0, 14.53], [1.44, 3.54, 15.38], [0.0, 1.34, 15.87], [1.44, 2.2, 16.73], [0.0, 3.06, 17.58], [-4.31, 9.65, 18.07], [0.0, 0.0, 18.93], [1.44, 3.53, 19.76], [-0.01, 1.33, 20.31], [1.43, 2.19, 21.11], [0.04, 3.12, 21.93], [-4.31, 9.78, 22.63], [0.0, 13.12, 23.33], [1.44, 4.04, 24.35], [-0.0, 6.0, 6.95], [1.44, 6.52, 7.93], [0.0, 7.6, 8.7], [1.44, 5.32, 9.31], [0.0, 4.4, 10.12], [1.44, 7.94, 10.97], [-0.0, 5.74, 11.48], [1.44, 6.6, 12.33], [0.0, 7.46, 13.18], [1.44, 5.26, 13.67], [0.0, 4.4, 14.53], [1.44, 7.94, 15.38], [0.0, 5.74, 15.87], [1.44, 6.6, 16.73], [0.0, 7.46, 17.58], [1.44, 5.26, 18.07], [0.0, 4.4, 18.93], [1.44, 7.94, 19.76], [0.01, 5.73, 20.29], [1.47, 6.65, 21.12], [-0.02, 7.52, 21.87], [1.45, 5.36, 22.46], [-0.02, 4.38, 23.25], [1.38, 7.84, 24.1], [-0.0, 10.4, 6.95], [1.44, 10.92, 7.93], [0.0, 12.0, 8.7], [1.44, 9.72, 9.31], [0.0, 8.8, 10.12], [-4.31, 7.94, 10.97], [-0.0, 10.14, 11.48], [1.44, 11.0, 12.33], [0.0, 11.85, 13.18], [1.44, 9.65, 13.67], [0.0, 8.8, 14.53], [-4.31, 7.94, 15.38], [0.0, 10.14, 15.87], [1.44, 11.0, 16.73], [0.0, 11.85, 17.58], [1.44, 9.65, 18.07], [0.0, 8.8, 18.93], [-4.31, 7.93, 19.78], [0.01, 10.13, 20.3], [-4.31, 6.58, 21.17], [0.01, 11.94, 21.93], [1.41, 9.82, 22.67], [0.02, 8.67, 23.28], [-4.27, 8.03, 24.24], [2.87, 6.0, 6.95], [4.31, 6.52, 7.93], [2.88, 7.6, 8.7], [4.31, 5.32, 9.31], [2.88, 4.4, 10.12], [-1.44, 3.54, 10.97], [2.88, 5.74, 11.48], [4.31, 6.6, 12.33], [2.88, 7.46, 13.18], [4.31, 5.26, 13.67], [2.88, 4.4, 14.53], [-1.44, 3.54, 15.38], [2.88, 5.74, 15.87], [4.31, 6.6, 16.73], [2.88, 7.46, 17.58], [4.31, 5.26, 18.07], [2.88, 4.4, 18.93], [-1.43, 3.54, 19.77], [2.89, 5.75, 20.27], [-1.46, 2.25, 21.15], [2.89, 7.56, 21.96], [4.32, 5.42, 22.56], [2.9, 4.37, 23.23], [-1.3, 3.6, 24.23], [1.38, 8.11, 46.3], [0.06, 10.15, 46.57], [2.7, 6.06, 46.57], [-1.5, 9.21, 44.79], [-0.09, 7.01, 44.69], [-2.9, 4.8, 44.69], [-4.37, 7.01, 44.79], [2.79, 6.0, 42.93], [-0.03, 10.21, 42.93], [1.38, 8.11, 42.85], [-1.49, 9.21, 41.02], [-2.92, 4.72, 41.01], [-0.07, 7.1, 41.01], [-1.5, 5.91, 39.24], [-0.06, 10.26, 39.18], [2.83, 5.96, 39.19], [1.38, 8.11, 39.16], [-0.12, 7.03, 37.4], [-2.87, 4.79, 37.4], [-1.5, 9.21, 37.33], [-1.5, 5.91, 35.51], [2.88, 5.89, 35.44], [-0.12, 10.33, 35.44], [1.38, 4.81, 33.67], [-2.92, 4.86, 33.65], [-0.07, 6.96, 33.65], [-1.5, 2.61, 33.6], [-0.07, 10.4, 31.83], [2.83, 5.82, 31.83], [-1.49, 5.91, 31.81], [1.38, 4.83, 29.97], [-0.06, 6.94, 29.85], [-2.95, 4.87, 29.82], [1.34, 8.05, 27.99], [2.79, 5.85, 28.09], [0.04, 10.39, 27.98], [-1.49, 5.91, 28.0], [-3.1, 5.19, 25.98], [0.09, 6.7, 26.3], [-4.35, 7.35, 26.32], [1.38, 1.51, 46.3], [0.06, 3.55, 46.57], [-3.05, 8.26, 46.57], [-1.5, 2.61, 44.79], [-0.09, 0.41, 44.69], [2.85, 2.6, 44.69], [1.38, 4.81, 44.79], [-2.96, 8.2, 42.93], [-0.03, 3.62, 42.93], [1.38, 1.51, 42.85], [-1.49, 2.61, 41.02], [2.83, 2.52, 41.01], [-0.07, 0.5, 41.01], [4.25, 3.71, 39.24], [-0.06, 3.66, 39.18], [-2.92, 8.16, 39.19], [1.38, 1.51, 39.16], [-0.12, 0.43, 37.4], [2.88, 2.59, 37.4], [-1.5, 2.61, 37.33], [4.26, 3.71, 35.51], [-2.88, 8.09, 35.44], [-0.12, 3.73, 35.44], [-4.37, 7.01, 33.67], [2.83, 2.66, 33.65], [-0.07, 0.36, 33.65], [-1.5, 9.21, 33.6], [-0.07, 3.8, 31.83], [-2.92, 8.02, 31.83], [4.26, 3.71, 31.81], [-4.36, 6.97, 29.93], [-0.01, 0.29, 29.99], [2.79, 2.72, 30.0], [1.38, 1.53, 28.24], [-2.88, 8.12, 28.12], [-0.13, 3.69, 28.18], [4.26, 3.7, 28.14], [2.82, 2.54, 26.5], [-0.07, 0.54, 26.46], [1.37, 4.57, 26.45]], "largest_force_eV_per_A": 0.199}, "run_times": ["structure search with the learned potential PET-MAD and D3 (224 atoms): 755 s on 16 vCPUs (AMD EPYC).", "r²SCAN+rVV10 potentials and edges of a bulk crystal in our DFT code, 2 runs (6 to 20 atoms): 4 to 6 s each on 16 vCPUs (AMD EPYC).", "HSE06 band edges of a bulk crystal in our DFT code (6 atoms): 5 s on 16 vCPUs (AMD EPYC).", "HSE06 band edges of a bulk crystal in our DFT code (20 atoms): 10 s on 60 vCPUs (AMD EPYC).", "r²SCAN+rVV10 relaxation of a slab in our DFT code, 3 runs (80 to 224 atoms): 39 to 2,013 s each on 16 vCPUs (AMD EPYC, Intel Xeon).", "r²SCAN+rVV10 single point of a slab in our DFT code, 3 runs (80 to 224 atoms): 59 to 266 s each on 16 vCPUs (AMD EPYC)."]}